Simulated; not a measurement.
{"property": "segregation of a dopant, solute or vacancy to a planar fault", "host": "SiC", "host_structure": "zinc-blende", "fault": "coherent twin boundary on (1 1 1)", "guest": "N on a site of C, at a charge of +1", "series": ["Guests on sites of C at the coherent twin boundary on (1 1 1) in zinc-blende SiC"], "definition": "A segregation energy is that of the cell with the guest at a site, less that with it at the reference, 8.5 Å from the fault's middle. A negative one means that the fault binds the guest. The twin is a rotated one, which keeps the crystal's polarity. The cell has a uniform background of opposite charge, and no free carriers. The record is for this charge alone, which needn't be the stable one. The fault is polar: in r²SCAN an electron's potential energy steps by +0.128 eV across it, as the height rises towards the cation face. So a positive guest lies 0.128 eV higher anywhere below the fault, until free carriers screen the step. Its energies are shifted to count from the crystal on the other side, with the repeated cell's own field taken out. Every method takes r²SCAN's step, so they agree more than they otherwise would.", "method": "r²SCAN, with plane waves and PAW, in a fixed periodic cell of 336 sites, in which the faults lie 18 Å apart and the guest 10.7 Å from its images. The learned potential PET-MAD, which knows no charge, relaxed 24 starts, with the guest or its neighbours pushed off each site. r²SCAN relaxed every atom, from each ideal site, shaken and without symmetry. The plane waves faded out smoothly about a cutoff of 510 eV, with Gaussian smearing of 0.01 eV, and energies are taken to zero width. The k-mesh was 2×2×1, shifted off Γ. The DFT code's search for lower electronic states ran on each final structure, and included magnetic ones. HSE06 and PBEsol repeated the main sites as single points on r²SCAN's structures, at 480 and 480 eV. The structures were scaled by 1.000 for PBEsol, which brings the pure host to that functional's own volume. There is no spin–orbit coupling, and no vibration or temperature. Neighbours are listed out to 2.30 Å, or to 1.22 times the nearest one's distance if that is more.", "known_errors": "No segregation energy has been checked against a measurement. Wider or longer cells moved ten guests' energies by 0.003 eV (3%) on average, and at most by 0.019. A search with about three times the starts, and harder shakes, changed one of 32 cases drawn at random by over 0.01 eV: an interstitial H, by 0.08. None of those guests had a lone pair.", "segregation_energy_on_the_site_nearest_the_fault's_middle_eV": {"r2SCAN": 0.037, "HSE06": 0.037, "PBEsol": 0.041}, "agreement": "The methods agree on the sign. They span 0.004, or 10% of their mean size.", "lowest_site_near_the_fault": {"height_ang": 3.46, "segregation_energy_eV": {"r2SCAN": 0.012, "HSE06": 0.009, "PBEsol": 0.015}}, "sites": [{"height_ang": 0.95, "segregation_energy_eV": {"r2SCAN": 0.037, "HSE06": 0.037, "PBEsol": 0.041}, "r2SCAN": {"without_the_guest": {"stacking": "hexagonal", "neighbours_ang": "3 Si at 1.885, 1 Si at 1.893", "bader_charge_e": -2.89}, "neighbours_ang": "4 Si at 1.911", "move_off_the_site_ang": 0.0, "bader_charge_e": -2.38, "gap_on_a_mesh_that_misses_the_band_edges_eV": 2.01}}, {"height_ang": -1.58, "segregation_energy_eV": {"r2SCAN": 0.151, "HSE06": 0.153, "PBEsol": 0.154}, "r2SCAN": {"without_the_guest": {"stacking": "cubic", "neighbours_ang": "4 Si at 1.888", "bader_charge_e": -2.89}, "neighbours_ang": "4 Si at 1.912", "move_off_the_site_ang": 0.0, "bader_charge_e": -2.38, "gap_on_a_mesh_that_misses_the_band_edges_eV": 1.89}}, {"height_ang": 3.46, "segregation_energy_eV": {"r2SCAN": 0.012, "HSE06": 0.009, "PBEsol": 0.015}, "r2SCAN": {"without_the_guest": {"stacking": "cubic", "neighbours_ang": "4 Si at 1.886", "bader_charge_e": -2.89}, "neighbours_ang": "4 Si at 1.911", "move_off_the_site_ang": 0.0, "bader_charge_e": -2.38, "gap_on_a_mesh_that_misses_the_band_edges_eV": 1.87}}, {"height_ang": -4.09, "segregation_energy_eV": {"r2SCAN": 0.128}, "r2SCAN": {"without_the_guest": {"stacking": "cubic", "neighbours_ang": "4 Si at 1.886", "bader_charge_e": -2.89}, "neighbours_ang": "3 Si at 1.910, 1 Si at 1.915", "move_off_the_site_ang": 0.0, "bader_charge_e": -2.38, "gap_on_a_mesh_that_misses_the_band_edges_eV": 1.81}}, {"height_ang": -6.61, "segregation_energy_eV": {"r2SCAN": 0.128}, "r2SCAN": {"without_the_guest": {"stacking": "cubic", "neighbours_ang": "4 Si at 1.886", "bader_charge_e": -2.89}, "neighbours_ang": "3 Si at 1.910, 1 Si at 1.915", "move_off_the_site_ang": 0.0, "bader_charge_e": -2.38, "gap_on_a_mesh_that_misses_the_band_edges_eV": 1.78}}, {"height_ang": 8.49, "role": "the reference", "stands_at_eV": 0.0, "r2SCAN": {"without_the_guest": {"stacking": "cubic", "neighbours_ang": "4 Si at 1.886", "bader_charge_e": -2.89}, "neighbours_ang": "4 Si at 1.911", "move_off_the_site_ang": 0.0, "bader_charge_e": -2.38, "gap_on_a_mesh_that_misses_the_band_edges_eV": 1.77}}], "clean_fault_r2SCAN": {"energy_mJ_per_m2": -2.4, "expansion_along_the_normal_ang": 0.007, "volume_for_each_site_ang3": 10.34}, "perfect_crystal_r2SCAN": {"space_group": "F-43m (216)", "unstrained_cell_to_which_the_indices_refer": {"a_ang": 4.356, "b_ang": 4.356, "c_ang": 4.356, "alpha": 90.0, "beta": 90.0, "gamma": 90.0}, "bulk_modulus_at_fixed_shape_and_sites_GPa": 227, "unstrained_gap_eV": 1.72}, "structures_r2SCAN": {"about": "The atoms are those nearest the guest, in Å from it, with z along the fault's normal.", "cell_ang": [[9.241, -5.336, 0.0], [0.0, 10.671, 0.0], [0.0, 0.0, 35.227]], "at_a_height_of_0.95_ang": ["N 0.000 0.000 0.000", "Si -1.560 0.901 0.636", "Si 1.560 0.901 0.636", "Si 0.000 -1.802 0.636", "Si 0.000 0.000 -1.914", "C 1.528 0.882 2.499", "C 0.000 -1.764 2.499", "C -1.527 0.882 2.499", "C -1.527 2.655 0.001", "C 1.527 2.655 0.001", "C 3.063 -0.005 0.001", "C -1.536 -2.650 0.001", "C 1.536 -2.650 0.001", "C -3.063 -0.005 0.001", "C 1.534 0.885 -2.500", "C 0.000 -1.771 -2.500", "C -1.533 0.885 -2.500"], "at_the_reference": ["N 0.000 0.000 0.000", "Si 1.559 0.900 0.637", "Si 0.000 -1.801 0.637", "Si -1.559 0.900 0.637", "Si 0.000 0.000 -1.914", "C 1.528 0.882 2.499", "C 0.001 -1.764 2.499", "C -1.527 0.882 2.499", "C 1.533 -0.885 -2.496", "C -1.534 -0.885 -2.496", "C 0.000 1.771 -2.496", "C 1.528 2.654 -0.004", "C 3.062 -0.003 -0.003", "C -1.534 -2.650 -0.003", "C 1.534 -2.651 -0.003", "C -3.062 -0.003 -0.003", "C -1.528 2.653 -0.003"]}, "run_times": ["r²SCAN relaxation of the perfect crystal, in the DFT code (2 atoms): 8 s on 8 vCPUs (AMD EPYC).", "r²SCAN relaxation of a fault, with single points of it and of the perfect crystal, in the DFT code, 2 runs (28 to 56 atoms): 40 to 128 s each on 16 vCPUs (AMD EPYC).", "a search of a guest's sites and forms on the learned potential PET-MAD (336 atoms): 171 s on 16 vCPUs (Intel Xeon).", "r²SCAN runs of the wide cell without a guest, in the DFT code, 2 runs (336 atoms): 42 to 84 s each on 16 vCPUs (AMD EPYC, AMD EPYC 9755).", "r²SCAN relaxation and single point of a guest at one site, in the DFT code, 6 runs (336 atoms): 382 to 1,318 s each on 16 vCPUs (AMD EPYC, Intel Xeon).", "HSE06 single points on r²SCAN's structures, in the DFT code (336 atoms): 3,560 s on 32 vCPUs (AMD EPYC 9755).", "PBEsol search for the perfect crystal's volume, in the DFT code (2 atoms): 3 s on 8 vCPUs (AMD EPYC).", "PBEsol single points on r²SCAN's structures, in the DFT code, 4 runs (336 atoms): 177 to 258 s each on 16 vCPUs (AMD EPYC 9755, Intel Xeon 6975P-C)."]}